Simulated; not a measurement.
{"formula": "BaCmCl5", "space_group": "C2/c", "property": "magnetic ground state among collinear orders", "method": {"name": "r²SCAN+rVV10", "program": "dft", "known_error": "On compounds of Ce, Yb and the actinides in our tests, it told rightly whether a magnet has a net moment or is an antiferromagnet in 29 of 41, and gave moments to 30 of 43 that have no magnetic order."}, "notes": ["The moments are spins alone, and a site's is that within a sphere whose radius is about 0.4 of its atom's shortest bond.", "The values with spin–orbit coupling rest on a further run, with no atom moved and the spins started along c. All the others leave it out.", "Nearly all the compounds of Cm from which the hull is built are copies of like elements' compounds, so a missing competing phase is likelier than usual.", "The gap of a halide in r²SCAN+rVV10 is typically 25 to 35% too narrow, by our tests.", "With spin–orbit coupling a gap in r²SCAN+rVV10 is usually too narrow, so it needn't be nearer the real one than the gap without."], "caution": "Some of these results are doubtful; see the notes after them.", "values": {"magnetic_order": "ferromagnetic", "kind_of_order_is_decided_in_this_method": false, "net_moment_μB_per_formula_unit": 7.0, "magnetisation_T": 0.45, "site_moments_μB": {"Cm": 6.72}, "with_spin_orbit": {"sizes_of_spin_moments_μB": {"Cm": 6.55}, "net_spin_moment_μB_per_formula_unit": 6.84}, "without_it_on_the_same_k_points": {"sizes_of_spin_moments_μB": {"Cm": 6.72}, "net_spin_moment_μB_per_formula_unit": 7.0}, "list_of_orders": [{"order": "spins opposed in none of the Cm–Cm pairs at 4.56 Å, all at 5.51 Å and half at 7.90 Å", "energy_meV_per_magnetic_atom": -0.1}, {"order": "spins opposed in none of the Cm–Cm pairs at 4.56 Å, none at 5.51 Å and all at 7.90 Å", "energy_meV_per_magnetic_atom": 0.0}, {"order": "parallel spins", "energy_meV_per_magnetic_atom": 0}, {"order": "spins opposed in half of the Cm–Cm pairs at 4.56 Å, all at 5.51 Å and none at 7.90 Å", "energy_meV_per_magnetic_atom": 0.1}]}, "structure": {"cell": {"a": 5.514, "b": 19.308, "c": 6.852, "beta": 92.94}, "sites": [["Ba", "4e", 0, 0.1727, 0.25], ["Cm", "4e", 0, 0.422, 0.25], ["Cl", "4e", 0, 0.8707, 0.25], ["Cl", "8f", 0.007, 0.3096, 0.9945], ["Cl", "8f", 0.2465, 0.4667, 0.5999]], "relaxed_in": "r²SCAN+rVV10", "starting_structure": "a guess, made by putting other elements into another crystal's structure, with its cell estimated from like compounds, by learned potentials and a fit to DFT's volumes"}, "ground_state": {"method": "r²SCAN+rVV10", "program": "dft", "energy_above_hull_meV_per_atom": 0}, "notes_on_the_results": {"notes": ["By their coarse meshes of k-points, the list's energies can be several meV off.", "The lowest orders that were compared lie within 1 meV per magnetic atom of each other, so in this method the crystal would order only below about 10 K, if at all, unless other pairs of spins couple more strongly.", "The magnetic order is undecided, since the lowest states are too close to rank with confidence. One of them has opposed spins and no net moment, and the values are for another. The pairs that Cl bridges at over 140° are Cm–Cl–Cm at 5.51 Å (141°).", "No state is clearly lower than this one, of those found from nine collinear starts. The list's distances and energies, per Cm, are from rougher runs with fewer k-points, on the structure relaxed from parallel spins. With the full k-points, and relaxed only where that promised a gain, the best other state lies 0.1 meV per Cm lower. That is so slight that parallel spins are shown by convention. The gap depends on the order: in r²SCAN+rVV10 and on the same k-points, another state, with opposed spins and no net moment, has a gap that is 0.11 eV wider. The list leaves out further states, from +0.1 up."]}}